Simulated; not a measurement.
{"series": "Local modes of Cl_Te–H_i(0) across hosts", "what_changes": "the host", "about": "These values are gathered from the members' own records, and the series may have further members that aren't given here. A pair of members is compared in the methods that have both. The methods disagree on it if two put it in opposite orders, each by more than any stated margin, and it's otherwise too close to tell if one is within that margin. Signs are counted likewise. A percentage is null where the mean size is within the margin. Agreement between methods doesn't show that they're right.", "quantities": [{"quantity": "the harmonic wavenumber of the highest local vibrational mode of the defect's light atoms and their neighbours, in cm⁻¹", "methods_and_checks": ["Plane-wave PAW DFT in VASP, by finite displacements, in cells of 64 to 224 sites. Each method relaxes the defect itself, on one fixed lattice. A mode counts as local only outside the host's phonon bands, so a defect with none may still vibrate faster than one whose mode lies in a gap between them. Another method's value is for the mode that is highest in r²SCAN, though it may not be that method's own highest. It's r²SCAN's value times their ratio, which may be from a smaller cell or fewer k-points. A small v is a vacancy. For modes of H, r²SCAN passed a check against 43 measured lines, mostly stretches, in Si, Ge, III–V and II–VI compounds and oxides. Taking the anharmonic fundamental where one is given, it was 3.3% off on average and 12% at worst, and its changes between defects in one host were 15% off, with the right sign in all 61 that were over 3%. Ten of those stretches have only a harmonic value, which was 5% too high on average. With the same anharmonic shifts, HSE06 was about 4% off (mostly too high), PBEsol 6% (mostly too low) and RPBE 3%."], "members": [{"member": "zinc-blende CdTe", "note": "In r²SCAN it lies 809% above the host's phonon bands. The light atom with the largest share is H (100%), which is nearest to Cd at 1.87 Å and Cd at 1.88 Å.", "r²SCAN": 1439.0, "HSE06": 1409.0, "PBEsol": 1352.0, "RPBE": 1451.0}, {"member": "zinc-blende ZnTe", "note": "In r²SCAN it lies 628% above the host's phonon bands. The light atom with the largest share is H (99%), which is nearest to Zn at 1.71 Å and Zn at 1.71 Å.", "r²SCAN": 1481.0, "HSE06": 1489.0, "PBEsol": 1415.0, "RPBE": 1493.0}], "agreement": {"margin": 10.0, "all methods": {"on_each_member's_sign": {"agree": 2, "disagree": 0}, "on_each_pair's_order": {"agree": 1, "disagree": 0}}, "HSE06 against r²SCAN": {"on_each_member's_sign": {"agree": 2, "disagree": 0}, "on_each_pair's_order": {"agree": 1, "disagree": 0}, "mean_difference": -11.0, "mean_absolute_difference_as_percent_of_the_mean_size": 1.3, "mean_absolute_difference_in_changes_between_members_as_percent_of_their_mean_size": 90.5}, "PBEsol against r²SCAN": {"on_each_member's_sign": {"agree": 2, "disagree": 0}, "on_each_pair's_order": {"agree": 1, "disagree": 0}, "mean_difference": -76.5, "mean_absolute_difference_as_percent_of_the_mean_size": 5.2, "mean_absolute_difference_in_changes_between_members_as_percent_of_their_mean_size": 50.0}, "RPBE against r²SCAN": {"on_each_member's_sign": {"agree": 2, "disagree": 0}, "on_each_pair's_order": {"agree": 1, "disagree": 0}, "mean_difference": 12.0, "mean_absolute_difference_as_percent_of_the_mean_size": 0.8, "mean_absolute_difference_in_changes_between_members_as_percent_of_their_mean_size": 0.0}}}]}